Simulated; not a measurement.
{"formula": "Cs3ScSb2", "space_group": "Ibam", "property": "phonon spectrum", "method": {"name": "harmonic phonons by finite displacements in r²SCAN+rVV10", "program": "Our DFT code for the forces and phonopy 4.13 for the interpolation, with our own scripts for the force constants and sums", "known_error": "In our tests of r²SCAN, 11 of 136 crystals with a measured structure had an imaginary mode, and in 7 crystals whose lowest mode was at 20i to 73i cm⁻¹, VASP's lay within 9 cm⁻¹ of it."}, "notes": ["The LO–TO splitting is from Born charges and ε∞ found by perturbation theory in our DFT code with r²SCAN.", "The zone's boundary is listed only where a wave doubles the cell.", "A negative frequency is an imaginary one.", "Wavevectors q are in the reciprocal axes of the conventional cell. After ≡ comes the shortest equivalent one.", "The values leave out spin–orbit coupling.", "The remaining notes are on the crystal's structure and ground state.", "Without spin–orbit coupling, a narrow gap in r²SCAN+rVV10 of a compound of Sb, Te, Hg or Tl can be too wide as well as too narrow."], "caution": "Some of these results are doubtful; see the notes after them.", "values": {"has_imaginary_modes": null, "highest_frequency_cm-1": 251, "optical_frequencies_at_gamma_cm-1": [31, 33, 35, 36, 36, 39, 44, 44, 48, 49, 54, 55, 62, 62, 62, 68, 76, 79, 79, 79, 80, 85, 89, 92, 101, 115, 126, 180, 185, 195, 215, 222, 248], "frequencies_at_zone_boundary_cm-1": {"q = (1/2, 1/2, 0)": [3, 19, 26, 28, 33, 37, 37, 37, 42, 43, 47, 48, 51, 54, 60, 64, 65, 65, 66, 70, 77, 78, 80, 80, 82, 91, 97, 97, 116, 129, 180, 185, 195, 216, 228, 251], "q = (0, 0, 1) ≡ (0, 1, 0)": [13, 17, 29, 30, 31, 34, 36, 41, 43, 44, 48, 54, 55, 56, 57, 57, 62, 62, 64, 67, 70, 79, 80, 86, 86, 88, 92, 100, 115, 128, 180, 185, 195, 221, 225, 250], "q = (1/2, 0, 1/2)": [23, 23, 30, 30, 38, 38, 42, 42, 43, 43, 48, 48, 54, 54, 59, 59, 63, 63, 69, 69, 78, 78, 82, 82, 87, 87, 90, 90, 122, 122, 184, 184, 223, 223, 231, 231], "q = (0, 1/2, 1/2)": [23, 23, 30, 30, 39, 39, 41, 41, 44, 44, 47, 47, 56, 56, 60, 60, 64, 64, 72, 72, 77, 77, 79, 79, 82, 82, 92, 92, 122, 122, 184, 184, 221, 221, 235, 235]}, "dispersion_cm-1": {"(ζ, 0, 0)": {"ζ = 0": [0, 0, 0, 33, 33, 35, 36, 36, 39, 44, 44, 47, 49, 54, 56, 62, 62, 62, 68, 76, 79, 79, 79, 80, 85, 89, 101, 105, 115, 126, 180, 185, 195, 215, 229, 248], "ζ = 1/2": [-4, 19, 28, 33, 34, 35, 35, 38, 41, 41, 47, 47, 51, 52, 60, 63, 64, 65, 70, 72, 77, 78, 80, 80, 82, 92, 95, 97, 116, 129, 180, 185, 195, 216, 228, 251], "ζ = 1": [13, 17, 29, 30, 31, 34, 36, 41, 43, 44, 48, 54, 55, 56, 57, 57, 62, 62, 64, 67, 70, 79, 80, 86, 86, 88, 92, 100, 115, 128, 180, 185, 195, 221, 225, 250]}, "(0, ζ, 0)": {"ζ = 0": [0, 0, 0, 31, 33, 35, 36, 37, 39, 44, 44, 47, 50, 54, 55, 62, 62, 62, 68, 79, 79, 79, 80, 85, 89, 92, 93, 101, 115, 126, 180, 185, 195, 221, 222, 248], "ζ = 1/2*": [9, 11, 23, 30, 32, 32, 39, 40, 40, 44, 48, 48, 49, 54, 56, 61, 62, 63, 66, 74, 76, 79, 80, 85, 87, 91, 92, 100, 115, 127, 180, 185, 195, 221, 224, 249], "ζ = 1": [13, 17, 29, 30, 31, 34, 36, 41, 43, 44, 48, 54, 55, 56, 57, 57, 62, 62, 64, 67, 70, 79, 80, 86, 86, 88, 92, 100, 115, 128, 180, 185, 195, 221, 225, 250]}, "(0, 0, ζ)": {"ζ = 0": [0, 0, 0, 31, 33, 35, 36, 36, 39, 44, 45, 47, 49, 54, 55, 62, 62, 68, 69, 76, 79, 79, 79, 80, 85, 89, 92, 101, 115, 126, 180, 185, 215, 222, 228, 248], "ζ = 1/2*": [23, 23, 29, 33, 37, 38, 40, 43, 43, 47, 47, 49, 51, 58, 60, 61, 63, 67, 68, 72, 77, 78, 79, 80, 81, 83, 91, 93, 121, 123, 184, 184, 221, 221, 232, 237], "ζ = 1": [13, 17, 29, 30, 31, 34, 36, 41, 43, 44, 48, 54, 55, 56, 57, 57, 62, 62, 64, 67, 70, 79, 80, 86, 86, 88, 92, 100, 115, 128, 180, 185, 195, 221, 225, 250]}}, "density_of_states": {"bin_width_cm-1": 20, "percent_of_modes": [3, 17, 22, 21, 14, 2, 4, 0, 0, 6, 3, 6, 2], "percent_imaginary": "<0.1"}, "mean_frequency_cm-1": null, "zero_point_energy_meV_per_atom": null, "vibrational_entropy_J_per_K_mol_atoms": null, "isochoric_heat_capacity_J_per_K_mol_atoms": null}, "structure": {"cell": {"a": 8.991, "b": 16.559, "c": 7.503}, "sites": [["Cs", "4a", 0, 0, 0.25], ["Cs", "8j", 0.2254, 0.3207, 0], ["Sc", "4b", 0.5, 0, 0.25], ["Sb", "8j", 0.1771, 0.592, 0]], "relaxed_in": "r²SCAN+rVV10", "starting_structure": "a guess, made by putting other elements into another crystal's structure, and relaxing or resizing it with learned potentials"}, "ground_state": {"method": "r²SCAN+rVV10", "program": "our DFT code", "energy_above_hull_meV_per_atom": 0, "magnetic_order": "none"}, "notes_on_the_results": {"notes": ["The force constants are from frozen waves at 5 distinct wavevectors, on a superlattice that is at least 15 Å across. One more wave was calculated, where the interpolation was imaginary.", "It isn't settled whether any mode is imaginary. The lowest calculated mode is 4i cm⁻¹ at q = (1/2, 0, 0). That mode's stiffness is within the calculation's noise of zero. It has 80% of its kinetic energy on Cs and 19% on Sb. Cs moves furthest.", "The optical frequencies at Γ are without the shift of the longitudinal modes, which takes none above the highest.", "The sums over the modes don't count as values, since they need every mode to be real, which is in doubt. With every imaginary mode taken as a real one of the same size, the sums over the zone give a mean frequency of 86 cm⁻¹, a zero-point energy of 16.1 meV per atom, and at 298 K an entropy of 52.8 and a heat capacity of 24.4 J/(K·mol of atoms). The lowest gap in the spectrum runs from 105 to 115 cm⁻¹.", "The dispersion's lines are in the reciprocal axes of the conventional cell, and run from Γ up to the wave that doubles the primitive cell. A point with * is interpolated, which is least sure for the lowest branches, and can make a real mode imaginary. At ζ = 0 the longitudinal modes have their shift for that direction. Here the interpolation may well make the lowest modes too soft."]}, "run_times": {"this_property": ["Our DFT code, r²SCAN+rVV10 single point, 56 runs: from 17 s (12 atoms, 128 k-points) to 5.8 min (24 atoms, 64 k-points) on 16 vCPUs (Intel Xeon), summing to 92 min.", "Our DFT code, r²SCAN DFPT permittivity and Born charges with their ground state (12 atoms, 48 k-points, further k-points of its own for the field's response): 2.0 min on 16 vCPUs (Intel Xeon).", "phonopy, phonon spectrum and thermal properties from given force constants (12 atoms): 3 s on 4 vCPUs (AMD EPYC).", "phonopy, phonon density of states from given force constants (12 atoms): 1 s on 4 vCPUs (AMD EPYC).", "phonopy, phonon dispersion from given force constants (12 atoms): 1 s on 4 vCPUs (AMD EPYC).", "Together these used 25 vCPU-hours."]}}